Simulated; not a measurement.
{"property": "cleavage with guests", "host": "Ir", "host_structure": "fcc", "plane": "(1 1 1)", "guest": "Au on Ir sites", "coverage": "3.91 per nm², which is 1 in 4 of the plane's own cells", "series": ["The cleavage of fcc Ir on (1 1 1), with guests on Ir sites, 1 in 4 cells", "The cleavage of fcc Ir on (1 1 1), with Au on Ir sites"], "definition": "The guests lie in an ordered sheet at the cut. The work of separation is the energy to part the crystal at a cut, per unit area, and so is the sum of the two new faces' energies. The rigid one moves the two sides apart with no atom relaxed, and the traction is its slope with the opening. The relaxed work's change for each guest is the guest's energy on the new face less that in the crystal, which is the segregation energy in Rice and Wang's theory of embrittlement. A negative one weakens the crystal. The number of guests is fixed, as in a fast fracture, and every cell is neutral. The relaxed work takes them from their lowest form in the crystal to their lowest on a face, and the rigid one parts the crystal as it has relaxed around them. The rigid values are those of one cut. The cut one layer further along, or one that leaves the guests on the other half, can be weaker. Other defects of the same atoms in the crystal, such as an interstitial guest beside a vacancy, weren't searched, and may be lower. The z axis is the plane's normal, so a slab's upper face is (1 1 1).", "method": "r²SCAN in VASP 6.6.1 (a patched build), on 28 sites that are 15.5 Å thick, in a cell of 5.44 × 5.44 Å at 60°, with about 12.5 Å of vacuum once they're apart. The learned potential PET-MAD ranked the plane's cuts, of which r²SCAN's lowest was taken, and searched the clean faces for a reconstruction in this cell. It then relaxed the guest from the faces' outermost Ir sites, and from each sort of Ir site in the crystal, in 22 relaxations. r²SCAN relaxed the lowest forms, and every value and structure here is DFT's. In the crystal the plane's lattice and the cell's lean were held, and its height relaxed on the coarser mesh, so the traction at no opening isn't quite zero. The guest was given no moment of its own in its relaxations. In the guest's relaxations, the host's own atoms were given moments only on a face whose clean form has some. Proposed forms in which a layer peels off, or a whole dense plane of a clean face slides onto other sites, were left out, since in a metastable crystal they begin another phase. The slab's middle, with 4 of its atoms, was held as in the crystal. The rest was relaxed on 25 k-points, and the energy is on 75 k-points, with Methfessel–Paxton smearing of 0.16 eV and, where its faces differ, a dipole correction. A relaxation had that only if the slab has a gap and its two vacuum levels differ by over 1 eV. The closed cell has the same points in the plane, and its cut was opened by lengthening its third vector, with fewer points along that as it opens, which can move the curve's tail by up to 3% of the work. All values are from plane waves to 600 eV and the PAW datasets Ir_sv_GW and Au_sv_GW. Stresses were corrected for the basis's Pulay stress. Moments, parallel on each face, were tried on any d elements among the atoms that lose bonds. A magnetic state is given if it's over 4 meV lower, so where moments are just setting in, a traction can be too high by a few per cent of the peak. PBEsol, RPBE and r²SCAN+rVV10 repeated the key energies, and the traction at r²SCAN's peak, as single points on its structures, strained to their own lattices, but for r²SCAN+rVV10, which is on r²SCAN's. The other functionals had the starting moments of r²SCAN's magnetic states, and tried no others. Bader's charges are from critic2. Neighbours are listed out to 3.32 Å, or to 1.22 times the nearest one's distance if that is more, and gaps are those on the k-mesh. There is no spin–orbit coupling, zero-point motion or temperature.", "known_errors": "On the cases calculated so far, the main method missed its check against published measurements, most of them taken from abstracts or at second hand: against solutes' measured enthalpies of segregation to elements' surfaces, the sign was right in 63 of 69. The size was off by 85% (0.33 eV) at the median of 30, and typically 1.7 times the measured one, and the order was right in 87% of the pairs whose measurements differ by over 30%. In a few tests, a finer k-mesh, a thicker slab or single points in a second code, our DFT code, moved a guest's change in the relaxed work by about 0.01 eV, or under 1% of its cell's work. A harder search of 9 random cases moved none by over 0.01 eV. Those forms are included, but a face, or a guest on a site, may have a lower one too. The changes in the rigid work and the traction depend far more on the guest's form, and on how it lies to the cut: with N in AlN, two equally low forms give the first as 0.0 and −1.0 eV. ", "change_in_the_relaxed_work_eV_per_guest": {"r2SCAN": -1.45, "PBEsol": -1.38, "RPBE": -1.4, "r2SCAN+rVV10": -1.45}, "agreement_on_that_change": "The methods agree on the sign. They span 0.07 eV, or 5% of their mean size.", "change_in_the_relaxed_work_percent": {"r2SCAN": -18.0, "PBEsol": -16.4, "RPBE": -20.7, "r2SCAN+rVV10": -15.4}, "change_in_the_rigid_work_eV_per_guest": {"r2SCAN": -1.16, "PBEsol": -1.13, "RPBE": -1.1, "r2SCAN+rVV10": -1.18}, "change_in_the_peak_traction_percent": {"r2SCAN": -15.9, "PBEsol": -14.1, "RPBE": -16.3, "r2SCAN+rVV10": -14.8}, "agreement_on_the_traction's_change": "The methods agree on the sign. They span 2.2 percentage points, or 14% of their mean size.", "relaxed_work_of_separation_J_per_m2": {"with_guests": {"r2SCAN": 4.13, "PBEsol": 4.45, "RPBE": 3.29, "r2SCAN+rVV10": 4.99}, "clean": {"r2SCAN": 5.04, "PBEsol": 5.33, "RPBE": 4.15, "r2SCAN+rVV10": 5.9}}, "peak_traction_GPa": {"with_guests": {"r2SCAN": 35.7, "PBEsol": 38.4, "RPBE": 31.2, "r2SCAN+rVV10": 38.4}, "clean": {"r2SCAN": 42.5, "PBEsol": 44.7, "RPBE": 37.3, "r2SCAN+rVV10": 45.1}}, "cut": {"bonds_broken_in_the_cell": "12 Ir–Ir of 2.72 Å", "outermost_atoms": "4 Ir on both faces", "gap_between_its_atomic_planes_ang": 2.22}, "perfect_crystal_r2SCAN": {"space_group": "Fm-3m (225)", "conventional_cell_to_which_the_indices_refer": {"a_ang": 3.843}, "atoms": [{"element": "Ir", "neighbours_ang": "12 Ir at 2.718", "bader_charge_e": 0.0}]}, "guest_in_the_crystal_r2SCAN": {"distance_from_the_cut's_middle_ang": 1.14, "neighbours_ang": "6 Ir at 2.718, 6 Ir at 2.779", "bader_charge_e": -0.07, "expansion_along_the_normal_on_the_coarser_mesh_ang": 0.08, "that_on_the_finer_mesh_estimated_from_its_remaining_stress_ang": 0.06, "starts_on_the_coarser_mesh": [{"start": "one of the search's", "ended": "as the one given"}], "structure": {"cell_ang": [[5.435, 0.0, 0.0], [2.718, 4.707, 0.0], [-2.718, -1.569, 15.616]], "atoms_ang": ["Ir 1.359 0.785 1.101", "Ir 2.718 1.569 3.358", "Ir 4.077 2.354 5.574", "Ir 5.436 3.139 7.806", "Ir 6.794 3.923 10.028", "Ir 8.135 4.696 12.222", "Ir 2.699 3.149 1.163", "Ir 4.077 3.923 3.358", "Ir 5.436 4.707 5.579", "Ir 6.794 5.491 7.806", "Ir 8.153 6.276 10.028", "Ir 9.512 7.082 12.222", "Ir 10.871 7.845 14.501", "Ir 4.077 0.763 1.163", "Ir 5.436 1.569 3.358", "Ir 6.794 2.354 5.579", "Ir 8.152 3.139 7.806", "Ir 9.512 3.922 10.028", "Ir 10.890 4.696 12.222", "Ir 12.230 5.492 14.501", "Ir 5.454 3.149 1.163", "Ir 6.794 3.923 3.358", "Ir 8.152 4.707 5.579", "Ir 9.512 5.492 7.811", "Ir 10.871 6.276 10.028", "Ir 12.230 7.061 12.285", "Ir 13.589 7.845 14.501", "Au 9.512 5.492 14.501"]}}, "guest_on_a_face_r2SCAN": {"face": "upper", "height_over_the_host's_outermost_atom_ang": 0.38, "neighbours_ang": "6 Ir at 2.744, 3 Ir at 3.012", "bader_charge_e": -0.11, "work_function_eV": 5.52, "starts_on_the_coarser_mesh": [{"start": "one of the search's", "ended": "as the one given"}], "structure": {"cell_ang": [[5.435, 0.0, 0.0], [2.718, 4.707, 0.0], [0.0, 0.0, 25.8]], "atoms_ang": ["Ir 1.360 0.784 6.304", "Ir 2.719 1.569 8.464", "Ir 4.077 2.353 10.680", "Ir 5.436 3.138 12.907", "Ir 6.795 3.922 15.120", "Ir 8.152 4.706 17.324", "Ir 2.719 3.137 6.303", "Ir 4.077 3.922 8.464", "Ir 5.436 4.706 10.676", "Ir 6.795 5.491 12.907", "Ir 8.155 6.275 15.138", "Ir 9.513 7.062 17.324", "Ir 10.871 7.845 19.516", "Ir 4.077 0.785 6.303", "Ir 5.436 1.569 8.464", "Ir 6.795 2.353 10.676", "Ir 8.154 3.138 12.907", "Ir 9.513 3.923 15.138", "Ir 10.873 4.706 17.324", "Ir 12.230 5.491 19.516", "Ir 5.435 3.137 6.303", "Ir 6.795 3.922 8.466", "Ir 8.154 4.706 10.676", "Ir 9.513 5.491 12.907", "Ir 10.871 6.275 15.138", "Ir 12.230 7.060 17.359", "Ir 13.590 7.845 19.516", "Au 9.513 5.491 19.895"]}}, "clean_slab_r2SCAN": {"work_function_eV": 5.52, "largest_move_from_the_crystal's_sites_ang": 0.06}, "rigid_opening_with_guests_r2SCAN": {"columns": ["opening_ang", "energy_J_per_m2", "traction_GPa"], "rows": ["0 | 0.0 | 0.38", "0.25 | 0.474 | 31.2", "0.45 | 1.163 | 35.7", "0.65 | 1.855 | 32.7", "0.9 | 2.585 | 25.5", "1.4 | 3.524 | 13.0", "2.2 | 4.133 | 3.9", "apart | 4.39 | –"]}, "rigid_opening_clean_r2SCAN": {"columns": ["opening_ang", "energy_J_per_m2", "traction_GPa"], "rows": ["0 | 0.0 | 0.13", "0.25 | 0.559 | 36.9", "0.45 | 1.374 | 42.5", "0.65 | 2.193 | 38.8", "0.9 | 3.059 | 30.3", "1.4 | 4.162 | 15.0", "2.2 | 4.844 | 4.21", "apart | 5.117 | –"]}, "run_times": ["r²SCAN relaxation of the crystal, in VASP (1 atoms): 229 s on 16 vCPUs (AMD EPYC).", "a search of cuts and their faces on the learned potential PET-MAD (7 atoms): 72 s on 16 vCPUs (Intel Xeon).", "r²SCAN relaxation of a slab, in VASP (7 atoms): 129 s on 16 vCPUs (AMD EPYC).", "r²SCAN trial of moments, in VASP (7 atoms): 237 s on 16 vCPUs (Intel Xeon).", "r²SCAN relaxation of a slab, from a shake, in VASP (7 atoms): 463 s on 16 vCPUs (Intel Xeon).", "a search of faces in a wider cell on the learned potential PET-MAD (28 atoms): 228 s on 16 vCPUs (AMD EPYC).", "r²SCAN relaxation of a slab, in VASP, 2 runs (28 atoms): 318 to 1,024 s each on 32 vCPUs (AMD EPYC).", "r²SCAN trial of moments, in VASP (28 atoms): 802 s on 32 vCPUs (AMD EPYC).", "r²SCAN relaxation of a slab, from a shake, in VASP (28 atoms): 2,228 s on 32 vCPUs (AMD EPYC).", "a search of a guest's sites on the learned potential PET-MAD (28 atoms): 103 s on 16 vCPUs (AMD EPYC).", "r²SCAN single point of the closed cell, in VASP, 3 runs (28 atoms): 291 to 1,733 s each on 32 vCPUs (AMD EPYC).", "r²SCAN single point of a slab, in VASP, 4 runs (28 atoms): 867 to 2,813 s each on 32 vCPUs (AMD EPYC, Intel Xeon).", "r²SCAN single point of a partly opened cut, in VASP, 12 runs (28 atoms): 610 to 2,173 s each on 32 vCPUs (AMD EPYC, Intel Xeon).", "PBEsol relaxation of the crystal, in VASP (1 atoms): 30 s on 16 vCPUs (AMD EPYC).", "PBEsol single point of the closed cell, in VASP, 2 runs (28 atoms): 273 to 295 s each on 32 vCPUs (AMD EPYC, Intel Xeon).", "PBEsol single point of a slab, in VASP, 4 runs (28 atoms): 320 to 561 s each on 32 vCPUs (AMD EPYC, Intel Xeon).", "PBEsol single point of a partly opened cut, in VASP, 2 runs (28 atoms): 283 to 564 s each on 32 vCPUs (AMD EPYC, Intel Xeon).", "RPBE relaxation of the crystal, in VASP (1 atoms): 33 s on 16 vCPUs (AMD EPYC).", "RPBE single point of the closed cell, in VASP, 2 runs (28 atoms): 279 to 649 s each on 32 vCPUs (AMD EPYC).", "RPBE single point of a slab, in VASP, 4 runs (28 atoms): 313 to 787 s each on 32 vCPUs (AMD EPYC, Intel Xeon).", "RPBE single point of a partly opened cut, in VASP, 2 runs (28 atoms): 329 to 412 s each on 32 vCPUs (AMD EPYC, Intel Xeon).", "r²SCAN+rVV10 single point of the closed cell, in VASP, 2 runs (28 atoms): 389 to 793 s each on 32 vCPUs (AMD EPYC, Intel Xeon).", "r²SCAN+rVV10 single point of a slab, in VASP, 4 runs (28 atoms): 949 to 1,210 s each on 32 vCPUs (AMD EPYC, Intel Xeon).", "r²SCAN+rVV10 single point of a partly opened cut, in VASP, 2 runs (28 atoms): 930 to 936 s each on 32 vCPUs (AMD EPYC, Intel Xeon).", "r²SCAN relaxation of the crystal with its guest, in VASP (28 atoms): 1,142 s on 32 vCPUs (Intel Xeon)."]}